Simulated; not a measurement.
{"material": "Pm-3n Nb₃Au(110) on Pm-3m Rb₃AuO(110)", "family": "metals on semiconductors and insulators", "design": {"substrate": "Rb3AuO", "film": "Nb3Au", "fit": 1}, "method": "One abrupt interface between two stoichiometric slabs in vacuum, at 0 K, with the film strained to the substrate. Indices are on the axes of each space group's standard setting. Each crystal was relaxed beforehand in r²SCAN+rVV10 in VASP. The learned potential PET-MAD ranked its faces and endings, and with D3 chose the arrangement, and but for magnetic metals and some other magnets set the film's thinning and inner displacements and each slab's far face, which DFT holds as they are. r²SCAN+rVV10 in our DFT code (PAW, 480 eV, dipole correction) relaxed up to 6 Å on each side of the interface, and the same atoms of each slab alone, for up to three pairs of endings. The values are those of the pair with the highest work of separation less the cost of its two cuts, which is the potential's less what the bare slabs gain in DFT. Band edges are those of the unstrained bulk crystals in HSE06, plus any spin–orbit shift from r²SCAN in VASP, lined up by the atoms' potentials in each slab's middle, and followed to the interface along any field there.", "check_against_measurements": {"summary": "The barriers were compared with published measurements on 249 pairs, whatever face was measured and with a pair's two barriers related by its measured gap, and were 0.45 eV off for electrons and 0.53 for holes (root mean square), with the largest misses on wide gaps. Their differences between two substrates under one metal beat predicting none, though for electrons only narrowly without the gaps of over 5 eV, but those between two metals on one substrate didn't: they were 0.44 eV off against 0.38, though 70% of those measured at 0.2 eV or more had the right sign. The works were compared with those of 62 pairs, mostly from liquid drops on ceramics or glass and then raised by 28% (the median by which the solid metals' calculated surface energies exceed their liquids' measured surface tensions), and were 0.76 J/m² too high on average, most of all on nitrides, SiC and diamond, and their differences were worse than predicting none (1.04 against 0.54 J/m²). The dipole is unchecked. Where two metals' barriers were calculated to differ by 0.65 eV or more, the measured difference was typically a third of that, so a ranking of metals is the calculation's, and may not hold in real contacts. The 25 electron barriers that were calculated at 0.6 eV or less, with 1.5 eV or more for holes, were 0.5 eV too low on average. About a fifth of the library was added after this comparison: most of its magnets, ordered alloys and semimetals, every crystal of over 24 atoms, and those with Pr, Nd or a noble gas. Eleven electron barriers with those metals, seven of them Cr's, were then 0.77 eV off, or 0.43 without Cr on BN, which was 2.2 eV too low. Three more were stopped unfinished.", "properties": {"electron barrier": {"bar": "missed, with an error in a change of substrate of 0.63 eV, against a bar of 0.40 and 1.31 for predicting no change", "least_change_taken_as_resolved": "0.65 eV"}, "hole barrier": {"bar": "missed, with an error in a change of substrate of 0.80 eV, against a bar of 0.40 and 1.71 for predicting no change", "least_change_taken_as_resolved": "0.8 eV"}}, "failed": {"a barrier's change between two metals on one substrate": "an error of 0.44 eV, against a bar of 0.40 and 0.38 for predicting no change", "work of separation": "an error in a change of 1.04 J/m², against a bar of 0.45 and 0.54 for predicting no change"}}, "known_limit": "Against measurements of liquid metals on crystals with a gap, this method's works of separation did worse than predicting no change. They are those of ideal, clean faces, and can be many times the measured ones, above all on diamond, SiC and nitrides.", "warnings": ["Nothing tests how far the two crystals would react in time, or whether this interface could be grown. Other faces, endings or oxygen contents can give very different values."], "caution": "Some of these results are doubtful; see the notes after them.", "substrate": {"formula": "Rb3AuO", "space_group": "Pm-3m", "lattice_lengths_A": [5.462, 5.462, 5.462], "face": "(110)", "cells_in_the_ending": 1, "outer_planes_before_relaxing": "Rb, RbAuO at 1.9 Å (the cut goes through a plane of Rb₂, and leaves it partly filled, with Rb)", "on_the_relaxed_bare_face": "each element's outermost atom lies at a depth of 0.0 Å for Rb, 1.4 Å for O and 1.7 Å for Au", "hse06_gap_eV": 0.97, "r2scan_rvv10_gap_without_spin_orbit_coupling_eV": 0.21, "spin_orbit_coupling_included": true, "bare_ionisation_energy_eV": 1.94, "bare_electron_affinity_eV": 0.97}, "film": {"formula": "Nb3Au", "space_group": "Pm-3n", "lattice_lengths_A": [5.203, 5.203, 5.203], "face": "(110)", "cells_in_the_ending": 1, "outer_planes_before_relaxing": "Nb₂, Au₂ at 0.9 Å, Nb₂ at 1.8 Å, Nb₂ at 2.8 Å", "on_the_relaxed_bare_face": "each element's outermost atom lies at a depth of 0.0 Å for Nb and 0.5 Å for Au", "note": "The lattice lengths are the unstrained crystal's, and the bare levels the strained film's.", "bare_work_function_eV": 4.11}, "fit": "1 cell of Nb₃Au(110) on 1 of Rb₃AuO(110), with [001] along [001], in 42.2 Å² and 62 atoms; the film is strained by +5.0% and +5.0% in the plane and −5.1% along its normal", "values": {"electron_barrier_eV": -0.21, "hole_barrier_eV": 1.19, "work_of_separation_J_per_m2": 2.0, "shortest_distance_across_A": 1.86, "interface_dipole_eV": 3.35}, "standard_errors": {"electron_barrier_eV": 0.21, "hole_barrier_eV": 0.21, "interface_dipole_eV": 0.21}, "definitions": {"electron_barrier_eV": "The substrate's conduction edge less the Fermi level.", "hole_barrier_eV": "The Fermi level less the substrate's valence edge.", "work_of_separation_J_per_m2": "The energy to part the interface into two relaxed slabs, with the film still strained.", "shortest_distance_across_A": "The shortest distance between an atom of the substrate and one of the film.", "interface_dipole_eV": "How far joining raises the film's levels against the substrate's, from where a common vacuum level puts them.", "standard_errors": "Rough allowances for tied endings, a field in a slab, charge in r²SCAN's bands or a semimetal's gap on the k-mesh. They aren't statistical, and leave out the method's own error."}, "search": ["the learned potential PET-MAD, with D3's dispersion, relaxed 32 placings of 3 pairs of endings, and has a work of separation of 2.14 J/m² for this one", "Rb₃AuO ends, before relaxing and in one cell of its face, in Rb, RbAuO at 1.9 Å (the cut goes through a plane of Rb₂, and leaves it partly filled, with Rb)", "Nb₃Au ends, before relaxing and in one cell of its face, in Nb₂, Au₂ at 0.9 Å, Nb₂ at 1.8 Å, Nb₂ at 2.8 Å"], "other_endings": ["in the same DFT with Nb₃Au ending in Nb₂, Nb₂ at 0.9 Å, Au₂ at 1.8 Å, Nb₂ at 2.8 Å, which ranks 0.14 J/m² behind: electron barrier −0.28 eV, hole barrier 1.25 eV, dipole +3.28 eV and work of separation 1.93 J/m², with a bare work function of 3.98 eV for Nb₃Au and Nb–O nearest across (its joined cell's furthest atom, of Au, moved 1.75 Å; less sure, for charge in r²SCAN's own bands, a negative barrier and a rearranged joined cell)", "in the same DFT with Nb₃Au ending in Au, Nb₂ at 0.9 Å, Nb₂ at 1.8 Å, Nb₂ at 2.8 Å (the cut goes through a plane of Au₂, and leaves it partly filled, with Au), which ranks 0.44 J/m² behind: electron barrier −0.11 eV, hole barrier 1.09 eV, dipole +3.34 eV and work of separation 1.81 J/m², with a bare work function of 4.20 eV for Nb₃Au and Nb–O nearest across (its joined cell's furthest atom, of Rb, moved 1.15 Å; less sure, for charge in r²SCAN's own bands and a negative barrier)"], "bonding": "shortest distance across 1.86 Å (Nb–O, the film's atom first); contacts within 1.17 times their covalent radii and 0.7 Å of both atoms' shortest: Nb–O 2.4 per nm² at 1.86 Å, Nb–Au 2.4 per nm² at 2.80 Å, Au–Rb 4.7 per nm² at 3.05–3.38 Å, Nb–Rb 2.4 per nm² at 3.57 Å", "structure": {"cell_A": [[5.462, 0.0, 0.0], [0.0, 7.725, 0.0], [0.0, 0.0, 50.4]], "symbols": "Rb Rb Au O Rb Rb Rb Au O Rb Rb Rb Au O Rb Rb Rb Au O Rb Rb Rb Au O Rb Rb Rb Au O Rb Nb Nb Nb Nb Au Au Nb Nb Nb Nb Nb Nb Au Au Nb Nb Nb Nb Nb Nb Au Au Nb Nb Nb Nb Nb Nb Au Au Nb Nb", "substrate_atoms": 30, "positions_from_the_learned_potential_A": [[2.73, 2.15, 7.3], [0.0, 7.26, 8.71], [5.46, 3.55, 9.06], [2.73, 0.12, 8.76], [2.73, 5.57, 10.47], [2.74, 1.66, 10.97], [0.0, 3.86, 12.63], [0.0, 0.0, 12.63], [2.73, 3.86, 12.63], [2.73, 1.93, 14.56], [2.73, 5.79, 14.56], [0.0, 0.0, 16.5], [0.0, 3.86, 16.5], [2.73, 0.0, 16.5], [2.73, 5.79, 18.43], [2.73, 1.93, 18.43], [0.0, 3.86, 20.36], [0.0, 0.0, 20.36], [2.73, 3.86, 20.36], [2.73, 1.93, 22.29], [2.73, 5.79, 22.29], [0.0, 0.0, 24.22], [0.0, 3.86, 24.22], [2.73, 0.0, 24.22], [2.74, 5.55, 25.6], [2.72, 1.77, 26.3], [0.0, 3.98, 27.9], [5.44, 0.41, 28.08], [2.73, 3.66, 28.55], [2.71, 6.4, 28.82], [4.11, 6.18, 43.1], [1.38, 6.19, 43.1], [0.02, 3.26, 42.4], [2.74, 1.39, 42.39], [2.74, 4.13, 41.88], [0.01, 0.52, 41.88], [0.01, 5.22, 40.85], [2.74, 7.16, 40.86], [4.11, 2.33, 39.96], [1.37, 2.33, 39.96], [0.0, 7.19, 39.09], [2.74, 5.2, 39.09], [2.73, 0.4, 38.22], [0.01, 4.26, 38.21], [0.0, 1.39, 37.38], [2.73, 3.27, 37.39], [4.1, 6.19, 36.47], [1.37, 6.19, 36.47], [5.46, 3.26, 35.55], [2.74, 1.39, 35.56], [2.74, 4.27, 34.75], [0.01, 0.4, 34.73], [0.0, 5.33, 33.87], [2.74, 7.03, 33.88], [4.11, 2.35, 33.04], [1.36, 2.37, 33.04], [5.46, 7.22, 32.06], [2.73, 5.14, 32.07], [2.72, 0.46, 31.37], [5.46, 4.3, 31.28], [5.46, 1.5, 30.59], [2.75, 3.1, 30.32]], "relaxed_positions_A": [[2.73, 2.15, 7.3], [0.0, 7.26, 8.71], [5.46, 3.55, 9.06], [2.73, 0.12, 8.76], [2.73, 5.57, 10.47], [2.74, 1.66, 10.97], [0.0, 3.86, 12.63], [0.0, 0.0, 12.63], [2.73, 3.86, 12.63], [2.73, 1.93, 14.56], [2.73, 5.79, 14.56], [0.0, 0.0, 16.5], [0.0, 3.86, 16.5], [2.73, 0.0, 16.5], [2.73, 5.79, 18.43], [2.73, 1.93, 18.43], [0.0, 3.86, 20.36], [0.0, 0.0, 20.36], [2.73, 3.86, 20.36], [2.73, 1.93, 22.29], [2.73, 5.79, 22.29], [0.0, 0.0, 24.22], [0.0, 3.86, 24.22], [2.73, 0.0, 24.22], [2.74, 5.59, 25.65], [2.72, 1.79, 26.31], [-0.0, 4.02, 27.9], [5.45, 0.48, 28.06], [2.73, 3.71, 28.54], [2.72, 6.48, 28.84], [4.1, 6.15, 43.17], [1.37, 6.16, 43.16], [0.02, 3.23, 42.46], [2.74, 1.36, 42.46], [2.74, 4.1, 41.94], [0.01, 0.48, 41.94], [0.01, 5.18, 40.92], [2.74, 7.12, 40.92], [4.1, 2.29, 40.02], [1.37, 2.29, 40.02], [-0.0, 7.15, 39.16], [2.73, 5.16, 39.16], [2.73, 0.36, 38.28], [0.0, 4.22, 38.28], [-0.0, 1.35, 37.45], [2.73, 3.23, 37.45], [4.1, 6.16, 36.53], [1.37, 6.16, 36.53], [5.46, 3.23, 35.61], [2.73, 1.36, 35.62], [2.73, 4.22, 34.8], [0.0, 0.38, 34.74], [0.0, 5.32, 33.92], [2.73, 6.99, 33.9], [4.12, 2.34, 33.03], [1.34, 2.35, 33.03], [5.46, 7.08, 32.06], [2.73, 5.1, 32.14], [2.73, 0.42, 31.39], [5.46, 4.3, 31.27], [5.46, 1.49, 30.67], [2.74, 3.11, 30.3]], "largest_force_eV_per_A": 0.06}, "notes_on_the_results": {"warnings": ["Rb₃AuO's bare levels, and so the dipole, are those of its partly filled plane, and may be far from a real surface's. So may the line-up, where the crystals hardly bond.", "The Fermi level has reached r²SCAN's own conduction band, whose carriers hold it back, so the barriers are less sure. The edges are read just behind the relaxed atoms.", "A negative barrier's size isn't reliable, since the edges were corrected after the charge had settled, and the k-mesh misses the band's extremum. It means that there is little or no barrier, and that the other is about the gap.", "The joined cell has rearranged, moving an atom of Rb in Rb₃AuO by 1.4 Å, and another search could end elsewhere."]}, "run_times": ["structure search with the learned potential PET-MAD and D3 (62 atoms): 162 s on 16 vCPUs (AMD EPYC).", "r²SCAN+rVV10 potentials and edges of a bulk crystal in our DFT code (5 atoms): 10 s on 16 vCPUs (Intel Xeon).", "HSE06 band edges of a bulk crystal in our DFT code (5 atoms): 9 s on 16 vCPUs (AMD EPYC).", "r²SCAN+rVV10 relaxation of a slab in our DFT code, 7 runs (30 to 62 atoms): 43 to 243 s each on 16 vCPUs (Intel Xeon).", "r²SCAN+rVV10 single point of a slab in our DFT code, 7 runs (30 to 62 atoms): 39 to 183 s each on 16 vCPUs (Intel Xeon)."]}